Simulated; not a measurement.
{"formula": "RaIr4S8", "space_group": "C2/m", "property": "Bader charges", "method": {"name": "r²SCAN, with Bader's analysis of the density", "program": "our DFT code", "known_error": "In our tests on over 100 crystals, our DFT code's and VASP's mean charges of an element differed by 0.01 e in the median, and by about 0.3 e at most, in perchlorates, where our DFT code's match a calculation with all the electrons."}, "notes": ["Sites are numbered by element in the order of the structure's list, and are given only where an element's atoms differ by 0.05 e or more.", "A Bader charge is not an oxidation state: in a salt it's usually smaller, and in an alloy it also counts how the atoms share the space.", "Our own script averages the atoms' charges, and gives any maximum of the density on a bond between two like atoms of a non-metal or metalloid to those atoms.", "The values leave out spin–orbit coupling.", "The remaining notes are on the crystal's structure and ground state.", "Nearly all the compounds of Ra from which the hull is built are copies of like elements' compounds, so a missing competing phase is likelier than usual."], "structure": {"cell": {"a": 15.448, "b": 3.649, "c": 11.074, "beta": 128.69}, "sites": [["Ra", "2a", 0, 0, 0], ["Ir", "4i", 0.133, 0, 0.4675], ["Ir", "4i", 0.3359, 0, 0.1825], ["S", "4i", 0.0476, 0, 0.758], ["S", "4i", 0.2937, 0, 0.9308], ["S", "4i", 0.3342, 0, 0.6473], ["S", "4i", 0.3936, 0, 0.4278]], "relaxed_in": "r²SCAN", "starting_structure": "a guess, made by putting other elements into another crystal's structure, with its cell estimated from like compounds, by learned potentials and a fit to DFT's volumes"}, "values": {"mean_charges_e": {"Ra": 1.51, "Ir": 0.61, "S": -0.49}, "charges_of_unlike_sites_e": {"S1": -0.49, "S2": -0.64, "S3": -0.6, "S4": -0.24}, "mean_basin_volumes_Å3": {"Ra": 28.1, "Ir": 15.8, "S": 19.0}}, "ground_state": {"method": "r²SCAN", "program": "our DFT code", "energy_above_hull_meV_per_atom": 0, "magnetic_order": "none"}, "notes_on_the_results": {"notes": ["The remaining notes are on the crystal's structure and ground state.", "At its size, the gap in r²SCAN is typically 20 to 40% too narrow, by our tests, and can be under half the real one."]}, "run_times": {"this_property": ["Our DFT code, r²SCAN single point with Bader charges (13 atoms, 180 k-points): 58 s on 4 vCPUs (Intel Xeon)."]}}